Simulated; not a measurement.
{"material": "R3m NiS(10-11) on Fd-3m MgAl₂O₄(111)", "family": "metals on semiconductors and insulators", "design": {"substrate": "MgAl2O4", "film": "NiS", "fit": 1}, "method": "One abrupt interface between two stoichiometric slabs in vacuum, at 0 K, with the film strained to the substrate. Indices are on the axes of each space group's standard setting. Each crystal was relaxed beforehand in r²SCAN+rVV10 in VASP. The learned potential PET-MAD ranked its faces and endings, and with D3 chose the arrangement, and but for magnetic metals and some other magnets set the film's thinning and inner displacements and each slab's far face, which DFT holds as they are. r²SCAN+rVV10 in our DFT code (PAW, 480 eV, dipole correction) relaxed up to 6 Å on each side of the interface, and the same atoms of each slab alone, for up to three pairs of endings. The values are those of the pair with the highest work of separation less the cost of its two cuts, which is the potential's less what the bare slabs gain in DFT. Band edges are those of the unstrained bulk crystals in HSE06, plus any spin–orbit shift from r²SCAN in VASP, lined up by the atoms' potentials in each slab's middle, and followed to the interface along any field there.", "check_against_measurements": {"summary": "The barriers were compared with published measurements on 249 pairs, whatever face was measured and with a pair's two barriers related by its measured gap, and were 0.45 eV off for electrons and 0.53 for holes (root mean square), with the largest misses on wide gaps. Their differences between two substrates under one metal beat predicting none, though for electrons only narrowly without the gaps of over 5 eV, but those between two metals on one substrate didn't: they were 0.44 eV off against 0.38, though 70% of those measured at 0.2 eV or more had the right sign. The works were compared with those of 62 pairs, mostly from liquid drops on ceramics or glass and then raised by 28% (the median by which the solid metals' calculated surface energies exceed their liquids' measured surface tensions), and were 0.76 J/m² too high on average, most of all on nitrides, SiC and diamond, and their differences were worse than predicting none (1.04 against 0.54 J/m²). The dipole is unchecked. Where two metals' barriers were calculated to differ by 0.65 eV or more, the measured difference was typically a third of that, so a ranking of metals is the calculation's, and may not hold in real contacts. The 25 electron barriers that were calculated at 0.6 eV or less, with 1.5 eV or more for holes, were 0.5 eV too low on average. About a fifth of the library was added after this comparison: most of its magnets, ordered alloys and semimetals, every crystal of over 24 atoms, and those with Pr, Nd or a noble gas. Eleven electron barriers with those metals, seven of them Cr's, were then 0.77 eV off, or 0.43 without Cr on BN, which was 2.2 eV too low. Three more were stopped unfinished.", "properties": {"electron barrier": {"bar": "missed, with an error in a change of substrate of 0.63 eV, against a bar of 0.40 and 1.31 for predicting no change", "least_change_taken_as_resolved": "0.65 eV"}, "hole barrier": {"bar": "missed, with an error in a change of substrate of 0.80 eV, against a bar of 0.40 and 1.71 for predicting no change", "least_change_taken_as_resolved": "0.8 eV"}}, "failed": {"a barrier's change between two metals on one substrate": "an error of 0.44 eV, against a bar of 0.40 and 0.38 for predicting no change", "work of separation": "an error in a change of 1.04 J/m², against a bar of 0.45 and 0.54 for predicting no change"}}, "known_limit": "Against measurements of liquid metals on crystals with a gap, this method's works of separation did worse than predicting no change. They are those of ideal, clean faces, and can be many times the measured ones, above all on diamond, SiC and nitrides. Our DFT code often warns that a k-mesh, which is shifted off Γ, lacks the crystal's symmetry. For 107 bulk crystals with that warning, the HSE06 gaps were within 0.1 eV of VASP's. Its effect on the slabs is untested.", "warnings": ["Nothing tests how far the two crystals would react in time, or whether this interface could be grown. Other faces, endings or oxygen contents can give very different values."], "caution": "Some of these results are doubtful; see the notes after them.", "substrate": {"formula": "MgAl2O4", "space_group": "Fd-3m", "lattice_lengths_A": [8.062, 8.062, 8.062], "face": "(111)", "cells_in_the_ending": 2, "outer_planes_before_relaxing": "Al, Mg₂ at 0.6 Å, O₈ at 1.3 Å, Al₆ at 2.3 Å", "on_the_relaxed_bare_face": "each element's outermost atom lies at a depth of 0.0 Å for Al, 0.3 Å for Mg and 0.6 Å for O", "hse06_gap_eV": 7.27, "r2scan_rvv10_gap_without_spin_orbit_coupling_eV": 6.22, "spin_orbit_coupling_included": false, "bare_ionisation_energy_eV": 5.27, "bare_electron_affinity_eV": -2.0}, "film": {"formula": "NiS", "space_group": "R3m", "lattice_lengths_A": [9.471, 9.471, 3.118], "face": "(10-11)", "cells_in_the_ending": 1, "outer_planes_before_relaxing": "S, Ni at 0.4 Å, Ni₂ at 1.1 Å, S₂ at 1.9 Å", "on_the_relaxed_bare_face": "each element's outermost atom lies at a depth of 0.0 Å for S and 0.7 Å for Ni", "note": "The lattice lengths are the unstrained crystal's, and the bare levels the strained film's.", "bare_work_function_eV": 5.49}, "fit": "2 cells of NiS(10-11) on 2 of MgAl₂O₄(111), with [01-1-1] along [1-10], in 56.3 Å² and 160 atoms; the film is strained by +4.2% and −2.6% in the plane and −0.5% along its normal", "values": {"electron_barrier_eV": 4.73, "hole_barrier_eV": 2.54, "work_of_separation_J_per_m2": 1.65, "shortest_distance_across_A": 1.99, "interface_dipole_eV": 2.76}, "standard_errors": {"electron_barrier_eV": 0.1, "hole_barrier_eV": 0.1, "interface_dipole_eV": 0.1}, "definitions": {"electron_barrier_eV": "The substrate's conduction edge less the Fermi level.", "hole_barrier_eV": "The Fermi level less the substrate's valence edge.", "work_of_separation_J_per_m2": "The energy to part the interface into two relaxed slabs, with the film still strained.", "shortest_distance_across_A": "The shortest distance between an atom of the substrate and one of the film.", "interface_dipole_eV": "How far joining raises the film's levels against the substrate's, from where a common vacuum level puts them.", "standard_errors": "Rough allowances for tied endings, a field in a slab, charge in r²SCAN's bands or a semimetal's gap on the k-mesh. They aren't statistical, and leave out the method's own error."}, "search": ["the learned potential PET-MAD, with D3's dispersion, relaxed 32 placings, and has a work of separation of 1.65 J/m² for this one", "MgAl₂O₄(111) is made neutral by a partly filled outer plane, and ends, before relaxing and in 2 cells of its face, in Al, Mg₂ at 0.6 Å, O₈ at 1.3 Å, Al₆ at 2.3 Å", "NiS ends, before relaxing and in one cell of its face, in S, Ni at 0.4 Å, Ni₂ at 1.1 Å, S₂ at 1.9 Å"], "other_endings": [], "bonding": "shortest distance across 1.99 Å (Ni–O, the film's atom first); contacts within 1.17 times their covalent radii and 0.7 Å of both atoms' shortest: Ni–O 5.3 per nm² at 1.99–2.02 Å, S–Al 1.8 per nm² at 2.40 Å, Ni–Al 1.8 per nm² at 2.43 Å, S–Mg 3.6 per nm² at 2.54–2.81 Å", "structure": {"cell_A": [[-2.85, 4.937, 0.0], [-8.551, -4.937, 0.0], [0.0, 0.0, 43.2]], "symbols": "Al Mg Mg O O O O O O O O Al Al Al Al Al Al O O O O O O O O Mg Mg Al Al Mg Mg O O O O O O O O Al Al Al Al Al Al O O O O O O O O Mg Mg Al Al Mg Mg O O O O O O O O Al Al Al Al Al Al O O O O O O O O Mg Mg Al Al Mg Mg O O O O O O O O Al Al Al Al Al Al O O O O O O O O Mg Mg Al S S Ni Ni Ni S S S Ni Ni Ni S S S Ni Ni Ni S S S Ni Ni Ni S S S Ni Ni Ni S S S Ni Ni Ni S S S Ni Ni Ni S S S Ni Ni Ni S", "substrate_atoms": 112, "positions_from_the_learned_potential_A": [[-5.71, 3.28, 6.6], [-8.65, 1.59, 6.98], [-2.75, 1.71, 7.05], [-7.18, -2.41, 7.68], [-4.18, -2.41, 7.4], [-8.53, -0.07, 7.68], [-4.41, 2.51, 7.39], [-9.87, -2.41, 7.72], [-2.88, -0.14, 7.38], [-2.87, 4.93, 7.71], [-5.69, 0.01, 7.71], [-4.37, -0.79, 8.68], [-4.16, 4.18, 8.71], [-5.72, 1.55, 8.69], [-9.93, -0.8, 8.58], [-7.17, -0.85, 8.55], [-8.51, -3.26, 8.58], [-2.85, -1.64, 9.47], [-8.52, -1.63, 9.66], [-6.94, 0.78, 9.82], [-7.32, -4.22, 9.81], [-5.65, -1.46, 9.82], [-1.31, 0.7, 9.81], [-4.38, 0.76, 9.76], [-2.9, 3.45, 9.81], [-8.59, 1.62, 10.39], [-2.81, 1.67, 10.44], [-8.54, -4.93, 10.99], [-5.72, -0.01, 11.01], [-5.7, 3.29, 11.5], [-8.55, -1.65, 11.55], [-4.43, -0.73, 12.23], [-1.27, -0.73, 12.23], [-5.7, 1.47, 12.23], [-10.13, -0.73, 12.23], [-6.97, -0.73, 12.23], [-8.55, -3.47, 12.23], [-5.7, -3.29, 12.36], [-2.85, 1.65, 12.36], [-1.43, 0.82, 13.33], [-7.13, -4.11, 13.33], [-2.85, 3.29, 13.33], [-7.13, 0.82, 13.33], [-4.28, 0.82, 13.33], [-5.7, -1.65, 13.33], [-0.0, -0.0, 14.31], [-5.7, -0.0, 14.31], [-4.12, 2.38, 14.43], [-4.43, -2.56, 14.43], [-2.85, 0.18, 14.43], [-6.97, -2.56, 14.43], [-1.58, 2.38, 14.43], [-8.55, 0.18, 14.43], [-2.85, -1.65, 15.08], [-8.55, -1.65, 15.08], [-5.7, -3.29, 15.66], [-2.85, 1.65, 15.66], [-0.0, -0.0, 16.24], [-5.7, -0.0, 16.24], [-1.58, 0.91, 16.88], [-6.97, -4.03, 16.88], [-2.85, 3.11, 16.88], [-7.28, 0.91, 16.88], [-4.12, 0.91, 16.88], [-5.7, -1.82, 16.88], [-2.85, -1.65, 17.01], [-8.55, -1.65, 17.01], [-7.13, -2.47, 17.99], [-4.28, -2.47, 17.99], [-8.55, 0.0, 17.99], [-4.28, 2.47, 17.99], [-1.43, 2.47, 17.99], [-2.85, -0.0, 17.99], [-5.7, -3.29, 18.96], [-2.85, 1.65, 18.96], [-9.82, -0.91, 19.09], [-1.58, -0.91, 19.09], [-8.55, -3.11, 19.09], [-4.12, -0.91, 19.09], [-7.28, -0.91, 19.09], [-5.7, 1.82, 19.09], [-11.4, 0.0, 19.79], [-5.7, 0.0, 19.75], [-5.69, 3.29, 20.31], [-8.57, -1.65, 20.33], [-8.56, 1.64, 20.89], [-2.84, 1.65, 20.91], [-7.28, -2.39, 21.52], [-6.98, 2.54, 21.49], [-8.56, -0.17, 21.53], [-4.42, 2.55, 21.52], [-9.82, -2.37, 21.53], [-2.85, -0.18, 21.51], [-11.39, -0.0, 21.73], [-5.67, 0.01, 21.7], [-4.23, -0.86, 22.6], [-4.28, 4.1, 22.69], [-5.69, 1.69, 22.62], [-9.99, -0.85, 22.75], [-7.19, -0.86, 22.6], [-8.57, -3.28, 22.71], [-2.88, -1.66, 23.56], [-8.55, -1.64, 23.59], [-6.99, 0.74, 23.71], [-7.31, -4.21, 23.85], [-5.7, -1.52, 23.68], [-1.34, 0.78, 23.69], [-4.43, 0.74, 23.85], [-2.89, 3.41, 23.76], [-8.56, 1.62, 24.41], [-2.83, 1.66, 24.54], [-5.75, -0.07, 24.71], [-6.98, -2.37, 36.6], [-6.98, 1.21, 36.6], [-5.13, 0.89, 35.62], [-5.13, -2.06, 35.62], [-7.13, -0.58, 35.21], [-3.63, -0.58, 34.87], [-6.28, -2.17, 33.71], [-6.28, 1.01, 33.71], [-4.2, 0.7, 33.02], [-4.2, -1.86, 33.02], [-6.16, -0.58, 32.15], [-8.33, -0.58, 31.85], [-5.22, -2.25, 30.73], [-5.14, 1.14, 30.98], [-8.89, 0.64, 30.15], [-6.02, 3.08, 30.2], [-5.4, -0.43, 29.49], [-7.53, -0.68, 29.05], [-7.61, 2.16, 26.69], [-4.94, 1.07, 27.9], [-8.6, 0.37, 27.48], [-5.8, 3.02, 27.55], [-5.32, -0.78, 26.99], [-7.34, -0.95, 26.24], [-4.13, 2.57, 36.6], [-1.28, 1.21, 36.6], [-7.98, -4.04, 35.62], [-2.28, 2.88, 35.62], [-1.43, -0.58, 35.21], [-9.33, -0.58, 34.87], [-3.43, 2.77, 33.71], [-9.13, -3.93, 33.71], [-9.9, 0.7, 33.02], [-9.9, -1.86, 33.02], [-3.31, 4.36, 32.15], [-2.63, -0.58, 31.85], [-2.42, 2.76, 30.66], [-8.13, -3.99, 30.6], [-3.18, 0.69, 30.13], [-8.88, -1.93, 30.21], [-10.97, -0.7, 28.86], [-1.84, -0.66, 28.92], [-2.07, 2.6, 27.3], [-7.86, -4.2, 27.09], [-2.9, 0.63, 27.52], [-8.52, -2.17, 27.59], [-0.14, 0.05, 25.14], [-2.05, -0.59, 25.97]], "relaxed_positions_A": [[-5.71, 3.28, 6.6], [-8.65, 1.59, 6.98], [-2.75, 1.71, 7.05], [-7.18, -2.41, 7.68], [-4.18, -2.41, 7.4], [-8.53, -0.07, 7.68], [-4.41, 2.51, 7.39], [-9.87, -2.41, 7.72], [-2.88, -0.14, 7.38], [-2.87, 4.93, 7.71], [-5.69, 0.01, 7.71], [-4.37, -0.79, 8.68], [-4.16, 4.18, 8.71], [-5.72, 1.55, 8.69], [-9.93, -0.8, 8.58], [-7.17, -0.85, 8.55], [-8.51, -3.26, 8.58], [-2.85, -1.64, 9.47], [-8.52, -1.63, 9.66], [-6.94, 0.78, 9.82], [-7.32, -4.22, 9.81], [-5.65, -1.46, 9.82], [-1.31, 0.7, 9.81], [-4.38, 0.76, 9.76], [-2.9, 3.45, 9.81], [-8.59, 1.62, 10.39], [-2.81, 1.67, 10.44], [-8.54, -4.93, 10.99], [-5.72, -0.01, 11.01], [-5.7, 3.29, 11.5], [-8.55, -1.65, 11.55], [-4.43, -0.73, 12.23], [-1.27, -0.73, 12.23], [-5.7, 1.47, 12.23], [-10.13, -0.73, 12.23], [-6.97, -0.73, 12.23], [-8.55, -3.47, 12.23], [-5.7, -3.29, 12.36], [-2.85, 1.65, 12.36], [-1.43, 0.82, 13.33], [-7.13, -4.11, 13.33], [-2.85, 3.29, 13.33], [-7.13, 0.82, 13.33], [-4.28, 0.82, 13.33], [-5.7, -1.65, 13.33], [0.0, 0.0, 14.31], [-5.7, 0.0, 14.31], [-4.12, 2.38, 14.43], [-4.43, -2.56, 14.43], [-2.85, 0.18, 14.43], [-6.97, -2.56, 14.43], [-1.58, 2.38, 14.43], [-8.55, 0.18, 14.43], [-2.85, -1.65, 15.08], [-8.55, -1.65, 15.08], [-5.7, -3.29, 15.66], [-2.85, 1.65, 15.66], [0.0, 0.0, 16.24], [-5.7, 0.0, 16.24], [-1.58, 0.91, 16.88], [-6.97, -4.03, 16.88], [-2.85, 3.11, 16.88], [-7.28, 0.91, 16.88], [-4.12, 0.91, 16.88], [-5.7, -1.82, 16.88], [-2.85, -1.65, 17.01], [-8.55, -1.65, 17.01], [-7.13, -2.47, 17.99], [-4.28, -2.47, 17.99], [-8.55, 0.0, 17.99], [-4.28, 2.47, 17.99], [-1.43, 2.47, 17.99], [-2.85, 0.0, 17.99], [-5.7, -3.29, 18.96], [-2.85, 1.65, 18.96], [-9.82, -0.91, 19.09], [-1.58, -0.91, 19.09], [-8.55, -3.11, 19.09], [-4.12, -0.91, 19.09], [-7.28, -0.91, 19.09], [-5.7, 1.82, 19.09], [-11.4, 0.0, 19.77], [-5.7, 0.0, 19.74], [-5.69, 3.29, 20.29], [-8.57, -1.65, 20.31], [-8.55, 1.64, 20.87], [-2.83, 1.66, 20.89], [-7.27, -2.39, 21.54], [-6.97, 2.55, 21.51], [-8.55, -0.16, 21.55], [-4.41, 2.56, 21.53], [-9.82, -2.38, 21.56], [-2.84, -0.17, 21.53], [-11.37, 0.01, 21.73], [-5.67, 0.01, 21.7], [-4.22, -0.85, 22.6], [-4.27, 4.11, 22.67], [-5.68, 1.7, 22.62], [-9.97, -0.85, 22.73], [-7.17, -0.85, 22.6], [-8.54, -3.27, 22.71], [-2.85, -1.65, 23.57], [-8.53, -1.64, 23.61], [-6.96, 0.75, 23.73], [-7.29, -4.22, 23.87], [-5.68, -1.51, 23.7], [-1.31, 0.78, 23.73], [-4.41, 0.76, 23.84], [-2.88, 3.44, 23.78], [-8.54, 1.62, 24.4], [-2.82, 1.67, 24.53], [-5.72, -0.05, 24.72], [-7.05, -2.37, 36.63], [-7.05, 1.21, 36.63], [-5.19, 0.89, 35.65], [-5.19, -2.06, 35.65], [-7.2, -0.58, 35.24], [-3.7, -0.58, 34.9], [-6.35, -2.17, 33.74], [-6.35, 1.01, 33.74], [-4.26, 0.7, 33.05], [-4.26, -1.87, 33.05], [-6.22, -0.58, 32.17], [-8.4, -0.58, 31.88], [-5.29, -2.29, 30.71], [-5.2, 1.14, 31.01], [-8.97, 0.62, 30.15], [-6.08, 3.08, 30.21], [-5.47, -0.45, 29.52], [-7.6, -0.71, 29.07], [-7.62, 2.14, 26.71], [-4.96, 1.04, 27.94], [-8.6, 0.34, 27.45], [-5.81, 2.98, 27.58], [-5.33, -0.8, 27.0], [-7.35, -0.97, 26.22], [-4.2, 2.57, 36.63], [-1.35, 1.21, 36.63], [-8.04, -4.05, 35.65], [-2.34, 2.88, 35.65], [-1.49, -0.58, 35.24], [-9.4, -0.58, 34.9], [-3.5, 2.77, 33.74], [-9.2, -3.93, 33.74], [-9.96, 0.7, 33.05], [-9.96, -1.87, 33.05], [-3.37, 4.36, 32.17], [-2.7, -0.58, 31.88], [-2.5, 2.75, 30.64], [-8.22, -3.99, 30.59], [-3.26, 0.68, 30.12], [-8.96, -1.94, 30.22], [-11.07, -0.71, 28.88], [-1.9, -0.66, 28.94], [-2.12, 2.61, 27.27], [-7.89, -4.19, 27.13], [-2.92, 0.59, 27.49], [-8.56, -2.14, 27.59], [-0.1, -0.0, 25.13], [-2.05, -0.64, 25.95]], "largest_force_eV_per_A": 0.045}, "notes_on_the_results": {"warnings": ["The slab of MgAl₂O₄ carries a field, by which its levels are put 0.65 eV lower at the interface than in its middle. The values are less sure for that.", "Alone, the slab of MgAl₂O₄ has states deep in its gap, as a face that isn't fully reconstructed does. Its bare levels, the dipole and the work may therefore be far from a real surface's, and so may the line-up where the crystals hardly bond.", "The joined cell has rearranged, moving an atom of Ni in NiS by 2.3 Å, and another search could end elsewhere.", "The crystals have begun to react or mix, and the values include that. These atoms have lost at least half of their shortest bonds to their own crystal, and are bonded to the other: 1 Ni of NiS (from Ni to O).", "Alone, the slab of NiS has rearranged, moving an atom of S by 1.9 Å. Its bare levels are that slab's, and the work is measured against it.", "In the joined cell, through much of the slab of NiS, some distances between neighbours have changed by about 0.4 Å beyond any strain, so it may no longer have the structure that is named."]}, "run_times": ["structure search with the learned potential PET-MAD and D3 (160 atoms): 562 s on 16 vCPUs (AMD EPYC).", "r²SCAN+rVV10 potentials and edges of a bulk crystal in our DFT code (14 atoms): 4 s on 16 vCPUs (AMD EPYC).", "HSE06 band edges of a bulk crystal in our DFT code (14 atoms): 11 s on 16 vCPUs (Intel Xeon).", "r²SCAN+rVV10 relaxation of a slab in our DFT code, 3 runs (48 to 160 atoms): 94 to 458 s each on 16 vCPUs (Intel Xeon).", "r²SCAN+rVV10 single point of a slab in our DFT code, 3 runs (48 to 160 atoms): 59 to 396 s each on 16 vCPUs (Intel Xeon)."]}